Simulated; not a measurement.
{"property": "nucleation of a metal on a surface: a small cluster, flat against heaped", "metal": "Al", "atoms": 3, "substrate": "bare β-Mo₂N(001)", "series": ["Al clusters on bare β-Mo₂N(001), by the number of atoms", "Clusters of 3 atoms on bare β-Mo₂N(001), by the metal", "Clusters of 3 Al atoms, by the substrate"], "slab": "The slab was cut from the bulk crystal, with 4 atomic layers. The lowest 2 are held at the bulk's places. Its cell has 96 atoms. In r²SCAN+rVV10 this slab is slightly lower with weak magnetic moments, which may be an artefact of the functional.", "method": "Plane-wave PAW DFT, with a dipole correction, a 3×3 k-mesh and 0.15 eV of Gaussian smearing, from which the energies are extrapolated to none. PBEsol (cutoff 510 eV) chose the structures. r²SCAN+rVV10 (510 eV) and RPBE (510 eV) relaxed those again wherever they give a value, with no wider search. All are on r²SCAN+rVV10's lattice. In the DFT code each final energy had a search for lower electronic states with collinear spins, which doesn't try every magnetic order. There is no spin–orbit, zero-point or thermal term, and no vibrations were calculated. The free atom is in each method's lowest state, which needn't be the real atom's.", "search": "The learned potentials PET-MAD-S v1.6.0 and PET-OMat-S v1.0.0 (with D3) and a third one relaxed 370 random, grown and altered starts, and any that split or came within 4.3 Å of its periodic image was dropped. PBEsol at 450 eV on a 2×2 k-mesh shifted off Γ began to relax 9 of their low structures, and went on with 3, of which 2 had the full settings. A potential also chose some of the relaxations' steps, but every structure here ends on DFT's own forces (at most 0.06 eV/Å, or 0.08 in the other relaxed methods).", "definitions": "A cluster is heaped if an atom sits on top of others, or stands over 1.2 Å above one and clearly further from the slab, so an upright one counts. Any other is called flat, and can be tilted, puckered or even three-dimensional. Either may be a saddle. One under which a bond of the slab has parted counts apart, as reacted. Reactions, alloying and defects weren't searched for. But for their difference, the energies are of the lower of flat and heaped, and a positive binding is a gain.", "known_errors": "This method missed our own marks against measurements. In r²SCAN+rVV10, dimers' binding on metals had a median error of 47% (0.09 eV; always guessing the measured median gives 34%), too strong in 6 of 14, with the right sign in 10 of 11 changes over 0.1 eV. Lone atoms' binding, nearly all on metals, had a median error of 26% (0.53 eV; always guessing the measured median gives 15%), too strong in 21 of 26, with the right sign in 48 of 62 changes over 0.1 eV. Whether the flat cluster of six is the lower gave the observed wetting in 50 of 59 pairs, and wrongly said 'wets' in 9 and 'does not wet' in 0, while guessing that metals alone are wetted gets 50. No nitride, silica or passivated face was among these. A search of twice the effort from another seed, on 25 random pairs of this sort, ended over 0.1 eV lower for 8 of 129 structures and as much higher for 1 (by at most 1.2 eV, or 11% of that one's binding against free atoms). It found 6 forms that the first hadn't, and missed 3. With a denser mesh (and a metal one layer thicker) or a wider sheet, the binding per atom of 12 clusters of four against free atoms moved by at most 0.09 eV (2%). Heaped less flat moved by at most 0.11 eV (10% of its mean size), but for one case whose new search missed the lowest heap, by 2.0 eV.", "doubts": ["Some of these results are doubtful; see the notes after them."], "energies_eV": {"binding per atom, against lone adatoms": {"PBEsol": 0.15, "r²SCAN+rVV10": 0.21, "RPBE": 0.18}, "binding of the last atom, against a lone adatom": {"PBEsol": 0.45, "r²SCAN+rVV10": 0.49, "RPBE": 0.45}, "energy per atom over the bulk metal": {"PBEsol": -0.5, "r²SCAN+rVV10": -0.54, "RPBE": -0.25}, "binding per atom, against free atoms": {"PBEsol": 4.31, "r²SCAN+rVV10": 4.28, "RPBE": 3.41}}, "agreement_on_the_sign": {"binding per atom, against lone adatoms": "all 3 methods agree"}, "forms_not_found": {"heaped": "The potentials' search gave no heaped structure, so DFT tried none."}, "structures_in_PBEsol": {"surface_cell_ang": [[12.01, 0.0], [0.0, 12.01]], "flat": {"shape": "planar", "raised_atoms": 0, "distances_between_neighbours_ang": [2.89, 2.89], "each_atom's_nearest_in_the_slab_ang": ["Mo 2.62, Mo 2.62, Mo 2.65, Mo 2.71", "N 1.93", "Mo 2.62, Mo 2.62, Mo 2.65, Mo 2.71"], "heights_over_the_clean_slab's_highest_atom_but_H_ang": [1.3, 1.55, 1.3], "largest_move_of_a_slab_atom_but_H_ang": 0.38, "bader_charge_e": 1.81, "atoms'_Hirshfeld_moments_muB": [0.0, 0.0, 0.0], "moment_of_the_cell_muB": 0.0, "work_function_eV": 4.09, "binding_within_the_cluster_lifted_off_and_frozen_eV": 3.72, "binding_of_that_frozen_cluster_to_the_slab_eV": 9.2, "distance_to_its_periodic_image_ang": 9.1, "atoms_from_its_middle_ang": ["Al -0.94 -1.91 -0.08", "Al -0.97 0.97 0.17", "Al 1.91 0.94 -0.08"], "nearest_slab_atoms_ang": ["N -1.01 1.01 -1.77", "Mo 0.59 2.61 -1.62", "Mo -2.61 -0.59 -1.62", "Mo 0.54 -0.54 -1.76", "Mo 3.52 -0.47 -1.64", "Mo 0.47 -3.52 -1.64", "Mo 3.49 2.45 -1.68", "Mo -2.45 -3.49 -1.68", "Mo -2.49 2.49 -1.75", "Mo 2.06 1.05 -3.45", "Mo -1.05 -2.06 -3.44", "N 2.11 -2.11 -1.53"]}}, "lone_adatom": {"binding_against_the_free_atom_eV": {"PBEsol": 4.16, "r²SCAN+rVV10": 4.07, "RPBE": 3.22}, "in_PBEsol": {"each_atom's_nearest_in_the_slab_ang": ["Mo 2.63, Mo 2.63, Mo 2.64, Mo 2.64"], "heights_over_the_clean_slab's_highest_atom_but_H_ang": [1.29], "largest_move_of_a_slab_atom_but_H_ang": 0.09, "bader_charge_e": 0.63, "atoms'_Hirshfeld_moments_muB": [0.0], "moment_of_the_cell_muB": 0.0, "work_function_eV": 4.05}}, "free_atom's_unpaired_electrons": {"PBEsol": 1.0, "r²SCAN+rVV10": 1.0, "RPBE": 1.0}, "bulk_metal_cohesive_energy_eV": {"PBEsol": 3.81, "r²SCAN+rVV10": 3.74, "RPBE": 3.16}, "clean_slab_in_PBEsol": {"work_function_eV": 3.91}, "other_runs": "Those of the lone adatom, the clean slab and the other references are in this pair's record of two atoms, and each smaller cluster's in its own.", "notes_on_the_results": {"doubts": ["The clean slab is magnetic in r²SCAN+rVV10, which may be an artefact, and the energies there include whatever of that magnetism the metal quenches."]}, "run_times": ["relaxations with a learned potential, and not DFT, 3 runs (99 atoms): 1 to 7 s each on one shared H100.", "search for a cluster's structures on the learned potential PET-MAD-S v1.6.0 (99 atoms): 591 s on 8 vCPUs (Intel Xeon).", "search for a cluster's structures on the learned potential PET-OMat-S v1.0.0 (99 atoms): 542 s on 8 vCPUs (AMD EPYC).", "PBEsol points of a first look at a cluster, in the DFT code, 4 runs (99 atoms): 75 to 229 s each on 8 vCPUs (AMD EPYC, Intel Xeon).", "PBEsol points of a first look at a cluster (first steps chosen on PET-OMat-S v1.0.0, corrected to them), in the DFT code, 3 runs (99 atoms): 125 to 169 s each on 8 vCPUs (AMD EPYC 9755, Intel Xeon).", "PBEsol points of a first look at a cluster (first steps chosen on PET-MAD-S v1.6.0, corrected to them), in the DFT code, 2 runs (99 atoms): 98 to 108 s each on 8 vCPUs (AMD EPYC).", "PBEsol points that relax a cluster (first steps chosen on PET-OMat-S v1.0.0, corrected to them), in the DFT code, 3 runs (99 atoms): 93 to 192 s each on 8 vCPUs (AMD EPYC, Intel Xeon).", "PBEsol points that relax a cluster, with the search for lower states (first steps chosen on PET-OMat-S v1.0.0, corrected to them), in the DFT code, 2 runs (99 atoms): 565 to 570 s each on 32 vCPUs (AMD EPYC 9755, Intel Xeon).", "r²SCAN+rVV10 points that relax a cluster, with the search for lower states (first steps chosen on PET-OMat-S v1.0.0, corrected to them), in the DFT code (99 atoms): 688 s on 32 vCPUs (AMD EPYC).", "RPBE points that relax a cluster, with the search for lower states (first steps chosen on PET-OMat-S v1.0.0, corrected to them), in the DFT code (99 atoms): 975 s on 32 vCPUs (AMD EPYC 9755).", "PBEsol single points of a cluster lifted off its slab, with the search for lower states, in the DFT code (3 atoms): 23 s on 8 vCPUs (AMD EPYC 9755)."]}